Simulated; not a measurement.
{"series": "Solutes and the host's own atoms diffusing along the coherent interface of Cu(111) with two sheets of h-BN", "what_changes": "the moving element", "about": "These values are gathered from the members' own records, and the series may have further members that aren't given here. A pair of members is compared in the methods that have both. The methods disagree on it if two put it in opposite orders, each by more than any stated margin, and it's otherwise too close to tell if one is within that margin. Signs are counted likewise. A percentage is null where the mean size is within the margin. Agreement between methods doesn't show that they're right.", "quantities": [{"quantity": "activation energy in the easiest direction, in eV", "methods_and_checks": ["r²SCAN+rVV10 forms and saddles in the DFT code, from a learned potential's search, with the other methods as single points on those structures, scaled to their own lattices. They're at 0 K, with one defect in a small periodic cell. Each activation energy counts from the lowest state in its own cell, so an interface that binds the mover can have a higher one than the crystal and still carry more. H, B, C, N and O were made to travel only as interstitials. Guests weren't tried inside the liner or cap. This sort missed its lab check, of activation energies along wires' interfaces. Differences between liners or caps were off by 0.39 eV, or 128% of their measured size. Real liners and caps are often amorphous, and ours are crystals."], "members": [{"member": "C", "r²SCAN+rVV10": 0.31, "rev-vdW-DF2": 0.33, "RPBE+D4": 0.22}, {"member": "O", "r²SCAN+rVV10": 0.61, "rev-vdW-DF2": 0.6, "RPBE+D4": 0.65}, {"member": "Al", "r²SCAN+rVV10": 1.76, "rev-vdW-DF2": 1.49, "RPBE+D4": 1.95}, {"member": "S", "r²SCAN+rVV10": 1.11, "rev-vdW-DF2": 0.9, "RPBE+D4": 1.41}, {"member": "Ti", "r²SCAN+rVV10": 1.51, "rev-vdW-DF2": 1.32, "RPBE+D4": 1.78}, {"member": "Mn", "r²SCAN+rVV10": 1.64, "rev-vdW-DF2": 1.49}, {"member": "Co", "note": "For Co as an interstitial, or on a site beside an interstitial Cu atom, at the interface: in RPBE+D4, the program warns that its dispersion energy at its highest point along [-101] may not compare with other structures'.", "r²SCAN+rVV10": 1.48, "rev-vdW-DF2": 1.55, "RPBE+D4": 1.68}, {"member": "Cu's own atoms", "r²SCAN+rVV10": 1.46, "rev-vdW-DF2": 1.32, "RPBE+D4": 1.65}, {"member": "Ag", "r²SCAN+rVV10": 1.55, "rev-vdW-DF2": 1.37, "RPBE+D4": 1.87}, {"member": "Sn", "r²SCAN+rVV10": 1.63, "rev-vdW-DF2": 1.42, "RPBE+D4": 1.94}], "agreement": {"margin": 0.05, "all methods": {"on_each_member's_sign": {"agree": 10, "disagree": 0}, "on_each_pair's_order": {"agree": 32, "disagree": 5, "too_close_to_tell": 8}}, "rev-vdW-DF2 against r²SCAN+rVV10": {"on_each_member's_sign": {"agree": 10, "disagree": 0}, "on_each_pair's_order": {"agree": 33, "disagree": 4, "too_close_to_tell": 8}, "mean_difference": -0.127, "mean_absolute_difference_as_percent_of_the_mean_size": 11.1, "mean_absolute_difference_in_changes_between_members_as_percent_of_their_mean_size": 25.3}, "RPBE+D4 against r²SCAN+rVV10": {"on_each_member's_sign": {"agree": 9, "disagree": 0}, "on_each_pair's_order": {"agree": 31, "disagree": 0, "too_close_to_tell": 5}, "mean_difference": 0.192, "mean_absolute_difference_as_percent_of_the_mean_size": 16.7, "mean_absolute_difference_in_changes_between_members_as_percent_of_their_mean_size": 28.1}}}, {"quantity": "segregation energy of the lowest state, in eV (negative where it's bound)", "methods_and_checks": ["r²SCAN+rVV10 forms and saddles in the DFT code, from a learned potential's search, with the other methods as single points on those structures, scaled to their own lattices. They're at 0 K, with one defect in a small periodic cell. Each activation energy counts from the lowest state in its own cell, so an interface that binds the mover can have a higher one than the crystal and still carry more. H, B, C, N and O were made to travel only as interstitials. Guests weren't tried inside the liner or cap. This sort missed its lab check, of activation energies along wires' interfaces. Differences between liners or caps were off by 0.39 eV, or 128% of their measured size. Real liners and caps are often amorphous, and ours are crystals."], "members": [{"member": "C", "r²SCAN+rVV10": -0.27, "rev-vdW-DF2": -0.21, "RPBE+D4": -0.34}, {"member": "O", "r²SCAN+rVV10": -2.0, "rev-vdW-DF2": -1.84, "RPBE+D4": -2.43}, {"member": "Al", "r²SCAN+rVV10": -0.09, "rev-vdW-DF2": -0.07, "RPBE+D4": -0.1}, {"member": "S", "r²SCAN+rVV10": -1.53, "rev-vdW-DF2": -1.27, "RPBE+D4": -1.48}, {"member": "Ti", "r²SCAN+rVV10": -0.04, "rev-vdW-DF2": -0.04, "RPBE+D4": -0.19}, {"member": "Mn", "r²SCAN+rVV10": -0.09, "rev-vdW-DF2": 0.0, "RPBE+D4": -0.15}, {"member": "Co", "note": "For Co as an interstitial, or on a site beside an interstitial Cu atom, at the interface: in RPBE+D4, the program warns that its dispersion energy at its highest point along [-101] may not compare with other structures'.", "r²SCAN+rVV10": 0.01, "rev-vdW-DF2": 0.04, "RPBE+D4": 0.0}, {"member": "Ag", "r²SCAN+rVV10": -0.52, "rev-vdW-DF2": -0.43, "RPBE+D4": -0.61}, {"member": "Sn", "r²SCAN+rVV10": -1.11, "rev-vdW-DF2": -1.0, "RPBE+D4": -1.12}], "agreement": {"margin": 0.05, "all methods": {"on_each_member's_sign": {"agree": 6, "disagree": 0, "too_close_to_tell": 3}, "on_each_pair's_order": {"agree": 31, "disagree": 0, "too_close_to_tell": 5}}, "rev-vdW-DF2 against r²SCAN+rVV10": {"on_each_member's_sign": {"agree": 6, "disagree": 0, "too_close_to_tell": 3}, "on_each_pair's_order": {"agree": 31, "disagree": 0, "too_close_to_tell": 5}, "mean_difference": 0.0911, "mean_absolute_difference_as_percent_of_the_mean_size": 14.5, "mean_absolute_difference_in_changes_between_members_as_percent_of_their_mean_size": 11.0}, "RPBE+D4 against r²SCAN+rVV10": {"on_each_member's_sign": {"agree": 7, "disagree": 0, "too_close_to_tell": 2}, "on_each_pair's_order": {"agree": 32, "disagree": 0, "too_close_to_tell": 4}, "mean_difference": -0.0867, "mean_absolute_difference_as_percent_of_the_mean_size": 15.5, "mean_absolute_difference_in_changes_between_members_as_percent_of_their_mean_size": 17.1}}}, {"quantity": "activation energy in the easiest direction less the perfect crystal's, in eV", "methods_and_checks": ["r²SCAN+rVV10 forms and saddles in the DFT code, from a learned potential's search, with the other methods as single points on those structures, scaled to their own lattices. They're at 0 K, with one defect in a small periodic cell. Each activation energy counts from the lowest state in its own cell, so an interface that binds the mover can have a higher one than the crystal and still carry more. H, B, C, N and O were made to travel only as interstitials. Guests weren't tried inside the liner or cap. This sort missed its lab check, of activation energies along wires' interfaces. Differences between liners or caps were off by 0.39 eV, or 128% of their measured size. Real liners and caps are often amorphous, and ours are crystals."], "members": [{"member": "C", "r²SCAN+rVV10": -0.88, "rev-vdW-DF2": -0.75, "RPBE+D4": -1.01}, {"member": "O", "r²SCAN+rVV10": -0.02, "rev-vdW-DF2": 0.09, "RPBE+D4": 0.07}, {"member": "Al", "r²SCAN+rVV10": -0.25, "rev-vdW-DF2": -0.28, "RPBE+D4": -0.49}, {"member": "S", "r²SCAN+rVV10": -0.48, "rev-vdW-DF2": -0.53, "RPBE+D4": -0.65}, {"member": "Ti", "r²SCAN+rVV10": -0.46, "rev-vdW-DF2": -0.44, "RPBE+D4": -0.62}, {"member": "Mn", "r²SCAN+rVV10": -0.37, "rev-vdW-DF2": -0.32}, {"member": "Co", "note": "For Co as an interstitial, or on a site beside an interstitial Cu atom, at the interface: in RPBE+D4, the program warns that its dispersion energy at its highest point along [-101] may not compare with other structures'.", "r²SCAN+rVV10": -0.63, "rev-vdW-DF2": -0.56, "RPBE+D4": -1.05}, {"member": "Cu's own atoms", "r²SCAN+rVV10": -0.62, "rev-vdW-DF2": -0.52, "RPBE+D4": -0.87}, {"member": "Ag", "r²SCAN+rVV10": -0.37, "rev-vdW-DF2": -0.34, "RPBE+D4": -0.49}, {"member": "Sn", "r²SCAN+rVV10": -0.16, "rev-vdW-DF2": -0.15, "RPBE+D4": -0.28}], "agreement": {"margin": 0.05, "all methods": {"on_each_member's_sign": {"agree": 9, "disagree": 0, "too_close_to_tell": 1}, "on_each_pair's_order": {"agree": 37, "disagree": 0, "too_close_to_tell": 8}}, "rev-vdW-DF2 against r²SCAN+rVV10": {"on_each_member's_sign": {"agree": 9, "disagree": 0, "too_close_to_tell": 1}, "on_each_pair's_order": {"agree": 39, "disagree": 0, "too_close_to_tell": 6}, "mean_difference": 0.044, "mean_absolute_difference_as_percent_of_the_mean_size": 14.2, "mean_absolute_difference_in_changes_between_members_as_percent_of_their_mean_size": 24.2}, "RPBE+D4 against r²SCAN+rVV10": {"on_each_member's_sign": {"agree": 8, "disagree": 0, "too_close_to_tell": 1}, "on_each_pair's_order": {"agree": 32, "disagree": 0, "too_close_to_tell": 4}, "mean_difference": -0.169, "mean_absolute_difference_as_percent_of_the_mean_size": 43.9, "mean_absolute_difference_in_changes_between_members_as_percent_of_their_mean_size": 47.5}}}, {"quantity": "activation energy of that mover's dilute flux in the easiest direction less the perfect crystal's, in eV (with the segregation energy counted)", "methods_and_checks": ["r²SCAN+rVV10 forms and saddles in the DFT code, from a learned potential's search, with the other methods as single points on those structures, scaled to their own lattices. They're at 0 K, with one defect in a small periodic cell. Each activation energy counts from the lowest state in its own cell, so an interface that binds the mover can have a higher one than the crystal and still carry more. H, B, C, N and O were made to travel only as interstitials. Guests weren't tried inside the liner or cap. This sort missed its lab check, of activation energies along wires' interfaces. Differences between liners or caps were off by 0.39 eV, or 128% of their measured size. Real liners and caps are often amorphous, and ours are crystals."], "members": [{"member": "C", "r²SCAN+rVV10": -1.14, "rev-vdW-DF2": -0.96, "RPBE+D4": -1.35}, {"member": "O", "r²SCAN+rVV10": -2.03, "rev-vdW-DF2": -1.75, "RPBE+D4": -2.36}, {"member": "Al", "r²SCAN+rVV10": -0.33, "rev-vdW-DF2": -0.36, "RPBE+D4": -0.59}, {"member": "S", "r²SCAN+rVV10": -2.01, "rev-vdW-DF2": -1.81, "RPBE+D4": -2.13}, {"member": "Ti", "r²SCAN+rVV10": -0.51, "rev-vdW-DF2": -0.49, "RPBE+D4": -0.81}, {"member": "Mn", "r²SCAN+rVV10": -0.46, "rev-vdW-DF2": -0.32}, {"member": "Co", "note": "For Co as an interstitial, or on a site beside an interstitial Cu atom, at the interface: in RPBE+D4, the program warns that its dispersion energy at its highest point along [-101] may not compare with other structures'.", "r²SCAN+rVV10": -0.62, "rev-vdW-DF2": -0.52, "RPBE+D4": -1.06}, {"member": "Ag", "r²SCAN+rVV10": -0.88, "rev-vdW-DF2": -0.77, "RPBE+D4": -1.09}, {"member": "Sn", "r²SCAN+rVV10": -1.27, "rev-vdW-DF2": -1.15, "RPBE+D4": -1.4}], "agreement": {"margin": 0.05, "all methods": {"on_each_member's_sign": {"agree": 9, "disagree": 0}, "on_each_pair's_order": {"agree": 30, "disagree": 1, "too_close_to_tell": 5}}, "rev-vdW-DF2 against r²SCAN+rVV10": {"on_each_member's_sign": {"agree": 9, "disagree": 0}, "on_each_pair's_order": {"agree": 32, "disagree": 0, "too_close_to_tell": 4}, "mean_difference": 0.124, "mean_absolute_difference_as_percent_of_the_mean_size": 12.8, "mean_absolute_difference_in_changes_between_members_as_percent_of_their_mean_size": 14.6}, "RPBE+D4 against r²SCAN+rVV10": {"on_each_member's_sign": {"agree": 8, "disagree": 0}, "on_each_pair's_order": {"agree": 25, "disagree": 0, "too_close_to_tell": 3}, "mean_difference": -0.25, "mean_absolute_difference_as_percent_of_the_mean_size": 22.8, "mean_absolute_difference_in_changes_between_members_as_percent_of_their_mean_size": 16.5}}}]}